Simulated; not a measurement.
{"fragment": "CH4", "formula": "CH4", "covered_by": "F*, about 10.2 a nm²", "face": "IrSi(011)", "about": "Part of a network of reactions for the thermal atomic layer deposition of IrSi on itself. The slab was cut from the crystal at rev-vdW-DF2's lattice (a = 5.556, b = 3.295, c = 6.265 Å), and is 7.4 Å thick, with its lowest 50% of atoms held and Si outermost. In rev-vdW-DF2 it had the lowest surface energy, by only 1 to 3%, of 38 endings of 9 low-index faces that aren't polar, each in its smallest cell, at chemical potentials midway between those of the film's equilibria with its two neighbouring solids. In rev-vdW-DF2's tests of this slab with Cl, CO and an adatom, a finer k-mesh than the energies' moved an energy of adsorption by up to 0.03 eV (1.6%), and more held layers by 0.07 eV (4.1%), where the percentages are of those energies' mean size.", "method": "Plane-wave PAW DFT. rev-vdW-DF2 made the structures and vibrations, from starts that learned potentials proposed, and r²SCAN+rVV10, optB88-vdW and RPBE are single points on those structures. optB88-vdW is close kin to rev-vdW-DF2, so their agreement shows little. RPBE has no dispersion, so it binds large fragments too weakly, to the slab and to each other. A star marks what is adsorbed. Energies are electronic, with no zero-point energy unless they say so. PET-MAD ran with D3 dispersion.", "no_result": "In DFT no start left it on the surface with the layer and the slab whole, and with no bond to a spectator that would count here as another species. That doesn't show that it can't bind.", "run_times": ["a search for a fragment's layers with the learned potential PET-MAD (120 atoms): 2,787 s on 16 vCPUs (AMD EPYC).", "anneals by molecular dynamics, and relaxations with a learned potential, and not DFT (112 atoms): 114 s on one shared H100.", "relaxations with a learned potential, and not DFT, 2 runs (112 to 117 atoms): 1 to 2 s each on one shared H100.", "rev-vdW-DF2 relaxation of a slab, 8 runs (112 to 117 atoms): 133 to 789 s each on 16 vCPUs (AMD EPYC, Intel Xeon).", "rev-vdW-DF2 single point on a slab, with a search for lower electronic states, 3 runs (112 atoms): 40 to 349 s each on 16 vCPUs (AMD EPYC).", "a search for a fragment's poses with the learned potential PET-MAD (101 atoms): 152 s on 16 vCPUs (AMD EPYC).", "a search for a fragment's poses among spectators with the learned potential PET-MAD (117 atoms): 774 s on 16 vCPUs (Intel Xeon).", "r²SCAN+rVV10 single point on a slab, with a search for lower electronic states (112 atoms): 140 s on 16 vCPUs (AMD EPYC).", "optB88-vdW single point on a slab, with a search for lower electronic states (112 atoms): 50 s on 16 vCPUs (Intel Xeon).", "RPBE single point on a slab, with a search for lower electronic states (112 atoms): 36 s on 16 vCPUs (AMD EPYC)."]}